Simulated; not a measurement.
{"what": "Reduction of Mo(VI) with 1 × chloride, at a net charge of −2, to Mo(V), with no proton", "ligand": {"name": "chloride", "as_a_neutral_molecule": "HCl", "SMILES_without_its_movable_protons,_and_with_its_donors_numbered": "[Cl-:1]"}, "about": "An equilibrium in water at 25 °C and infinite dilution, of the sort that decides what wet etches, cleans and polishes dissolve and keep in solution. A complex here has one central atom, and is given in its lowest form found, with whatever number of bound waters that has. Ions and ligands are crossed to fill series, so many of these species would really precipitate, polymerise or react further, or form too slowly to be seen, and none of that is considered.", "series": ["Reduction of M(VI) with 1 × chloride, at a net charge of −2, to M(V), with no proton", "Reduction of Mo(VI) with 1 × L, at a net charge of −2, to Mo(V), with no proton", "Reduction of Mo(VI) with n × chloride, at a net charge of −2, to Mo(V), with no proton", "Reduction of Mo(VI) with 1 × chloride, at a net charge of q, to Mo(V), with no proton"], "method": "The learned potential OrbMol-v2, with a cheap continuum and corrections from DFT, searched the number of bound waters, the donors, the protons' places, the shape and the conformation. The lowest forms were then relaxed in B3LYP-D4 by PySCF, in C-PCM water with SMD's radii, with def2-SVP on H to F, def2-TZVP on heavier atoms (less the main groups' f functions), and diffuse functions on N, chalcogens and halogens.", "no_result": "No stable form of Mo(VI) with 1 × chloride, at a net charge of −2, was found. As DFT relaxed it: in 13 attempts, a ligand came off the centre. That doesn't show that there is none. No stable form of Mo(V) with 1 × chloride, at a net charge of −3, was found. As DFT relaxed it: in 12 attempts, a ligand came off the centre. That doesn't show that there is none.", "run_times": ["a search by a learned potential (OrbMol-v2, with a cheap continuum), with single points by B3LYP-D4 in C-PCM water in PySCF, 2 runs (3 to 13 atoms): 18 to 62 s each on 8 vCPUs (AMD EPYC, Intel Xeon).", "relaxation of the likeliest forms by B3LYP-D4 in C-PCM water, in PySCF, 5 runs (10 to 13 atoms): 75 to 317 s each on 8 vCPUs (AMD EPYC, Intel Xeon).", "a search by a learned potential (OrbMol-v2, with a cheap continuum), with single points and forces by B3LYP-D4 in C-PCM water in PySCF, 2 runs (13 atoms): 152 to 246 s each on 8 vCPUs (AMD EPYC, Intel Xeon).", "a search by a learned potential (OrbMol-v2, with a cheap continuum and a closed-shell stand-in for the centre), with single points and forces by B3LYP-D4 in C-PCM water in PySCF, 2 runs (13 atoms): 149 to 191 s each on 8 vCPUs (AMD EPYC, Intel Xeon).", "relaxation of the likeliest forms by B3LYP-D4 in C-PCM water, in PySCF (3 atoms): 17 s on 4 vCPUs (AMD EPYC).", "vibrations by B3LYP-D4 in C-PCM water, in PySCF, 2 runs (2 to 3 atoms): 5 to 7 s each on 4 vCPUs (AMD EPYC).", "def2-TZVPD single points in PySCF, in four functionals in SMD water, and in ωB97M-V also in C-PCM and a vacuum, 2 runs (2 to 3 atoms): 5 to 11 s each on 4 vCPUs (AMD EPYC).", "relaxation by B3LYP-D4 in C-PCM water, in PySCF (2 atoms): 17 s on 4 vCPUs (AMD EPYC)."]}